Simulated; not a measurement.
{"reaction": "SiHCl3 + SiH2Cl2 → SiHCl2SiHCl2 + HCl", "what": "Silylation in the gas: the SiHCl2 of SiH2Cl2 takes the place of Cl on Si, and that leaves with its H.", "about": "One reaction of two uncharged molecules in the gas. The first is a precursor for atomic layer or chemical vapour deposition, a fragment of one or the product of its earlier exchanges, and the other a co-reactant, etchant, by-product or radical that it may meet. Such reactions run where doses overlap, and are only analogues of those on a surface. The reaction was listed by rule, so the same pair may react faster in another way, and its molecules may never have been made. Each is taken as a monomer, though some, such as BH3 and many of Al's, dimerise. Formulas show which atoms are joined, and no multiple bonds.", "method": {"program": "PySCF 2.15.1, in Gaussian basis sets with density fitting. Elements beyond Kr have scalar-relativistic core potentials, and lighter ones no relativity.", "search": "The learned potential OrbMol-v2 searched each molecule's shapes, conformers and spins. It sought the path from random guesses with the bonds half made, and by drawing the free molecules together, and followed each saddle down on both sides. Isomers of one complex are taken to interconvert freely.", "structures": "The lowest few forms of each molecule and the lowest path's saddles were relaxed in ωB97X-D3(BJ), in def2-TZVP with def2-SVP on C and H. So were that path's intermediates, and the reactants' complex and the deepest one where the potential binds them by over 34 kJ/mol, in one whole spin. That functional also gave the harmonic vibrations (by finite differences), the dipoles, the Mayer bond orders and the Hirshfeld charges, whose free atoms are spherical, spin-restricted Hartree–Fock ones.", "energies": "Single points on those structures in def2-TZVPD, with no counterpoise correction. ωB97M-V is the main method, and each molecule has the spin that is lowest in it. Open shells are unrestricted, and so is a singlet saddle, pair's complex or molecule with a partly filled d shell, where ωB97X-D3(BJ) finds that lower. Those states were tested for stability only in that functional, from which the others start. The d⁰ molecules of Cr, Ru and Os were tested too, unless a doubt says otherwise, but are taken as open shells only where all four functionals prefer that by 8 kJ/mol or more, since exact exchange favours it. Other singlet molecules are restricted and untested. r²SCAN has no exact exchange, and usually puts barriers too low. Spin–orbit coupling is left out, but for the levels of free O, OH and halogen atoms, which are from separate first-order PBE0 runs in our DFT code.", "CCSD(T)": "On restricted Hartree–Fock orbitals with a frozen core, in def2-TZVPP, plus MP2's change on going to def2-QZVPP. It isn't extrapolated to a complete basis. Transition metals' outer s and p shells, and the d shells of Ga to Br and In to I, are correlated in these valence bases with no counterpoise correction, which overbinds their saddles and complexes (by up to 26 kJ/mol, or 39%, in a few tests in MP2).", "thermal_terms": "Ideal gases at 1 bar, of rigid rotors with unscaled harmonic vibrations, each in one conformer. The entropy of modes under about 100 cm⁻¹ is damped by Grimme's formula. All the methods share these terms.", "rates": "Transition-state theory from the free reactants over each saddle, with Eckart's tunnelling. That is in series with their meeting, as hard spheres 5 Å across, and with the products' parting, by detailed balance with such a meeting (or for a single product, with its falling apart at kT/h). They're forward rates, in the limit of high pressure, with any complex in a steady state. An error of 10 kJ/mol changes one eightfold at 300 °C. The shared entropies' error can be tenfold too, and isn't in the spread."}, "known_errors": ["Against measurements on small molecules, ωB97M-V missed three of our five marks. Its reaction enthalpies are off by 7 kJ/mol on average (8%) in 27 cases with no transition metal, which passed, and by 20 (24%) in 14 with one, which missed. Its 16 rates of abstraction are off threefold on average, which passed. Its 12 other rates are off twentyfold, and their changes between like cases by 106%, which missed. The worst are its only two of transition metals: Ti(NMe2)4 with NH3 is ten million times too slow, for no known reason, and Fe(CO)4 with H2, which changes spin, 20,000 times too fast. Its 20 activation energies are off by 7 kJ/mol (42%), which missed. In that order CCSD(T), which lacks that Ti case, is off by 6%, 16%, elevenfold, eightfold and 21%. Four more cases have no calculated rate. Nearly all the rates are of silanes and germanes, and none is of Mo, W, Ru, Rh or Ir, nor of an exchange between centres, a silylation, an addition to an oxo or a transfer of O.", "In 47 random cases with a rate, most of them small, a separate search from other random starts gave one over ten times higher in 1 (2%), by 300,000 times, and over ten times lower in 2.", "DFT refines only the potential's lowest saddle for a stage, unless that fails. "], "molecules": {"SiHCl3": {"spin": "singlet", "reacting_bonds": ["Si–Cl 2.03 Å, order 1.22"], "charges_e": ["Si +0.35"], "dipole_D": 0.83, "symmetry_number": 3}, "SiH2Cl2": {"spin": "singlet", "reacting_bonds": ["H–Si 1.47 Å, order 0.94"], "dipole_D": 1.23, "symmetry_number": 2}, "SiHCl2SiHCl2": {"spin": "singlet", "reacting_bonds": ["Si–Si 2.32 Å, order 0.90"], "charges_e": ["Si +0.26"], "dipole_D": 0.0, "symmetry_number": 2}, "HCl": {"spin": "singlet", "reacting_bonds": ["H–Cl 1.28 Å, order 0.99"], "dipole_D": 1.26, "symmetry_number": 1}}, "reaction_enthalpy_at_298_K_kJ_mol": {"ωB97M-V": 104.3, "PW6B95-D3(BJ)": 96.8, "PBE0-D3(BJ)": 88.6, "r²SCAN-D4": 99.1, "CCSD(T)": 100.0, "range": "15.7 kJ/mol, 16% of their mean size", "signs": "agree"}, "of_which_zero_point_kJ_mol": -6.7, "reaction_entropy_at_298_K_J_mol_K": -12.5, "ωB97M-V_reaction_free_energy_at_1_bar_kJ_mol": {"100 °C": 109.7, "200 °C": 111.8, "300 °C": 114.0, "400 °C": 116.1}, "paths": [{"whole_spin": "singlet", "tries": 192, "path": "The lowest found. A lower one may exist.", "stages": [{"saddle_between": "the reactants' complex and the products' complex, by descents in DFT", "imaginary_mode_cm-1": "1036i", "enthalpy_over_the_free_reactants_at_298_K_kJ_mol": {"ωB97M-V": 267.1, "PW6B95-D3(BJ)": 248.7, "PBE0-D3(BJ)": 233.1, "r²SCAN-D4": 236.1, "CCSD(T)": 272.9, "range": "39.8 kJ/mol, 16% of their mean size", "signs": "agree"}, "of_which_zero_point_kJ_mol": -5.3, "entropy_at_298_K_J_mol_K": -155.1, "parting": ["Si–Cl 2.51 Å, order 0.55", "H–Si 1.78 Å, order 0.30"], "forming": ["Si–Si 2.59 Å, order 0.51", "H–Cl 1.66 Å, order 0.33"], "other_bonds_between_the_two": ["Si–H 1.69 Å, order 0.29"], "charge_on_the_first_reactants_atoms_e": -0.12, "structure_Å": "Cl 0.00 0.00 0.00; Si -1.01 -1.48 0.93; H -0.46 -2.83 1.01; Cl -2.65 -1.83 -0.32; Cl 0.31 -1.21 3.05; Cl -4.15 -1.74 2.85; Si -2.88 -0.28 2.26; H -3.38 0.53 1.15; H -1.23 -0.90 2.50; Cl -2.48 0.94 3.83"}]}], "rates": {"°C": [100, 200, 300, 400], "log10_rate_constant_cm3_per_molecule_and_s": {"ωB97M-V": [-51.7, -43.8, -38.6, -34.9], "PW6B95-D3(BJ)": [-49.1, -41.8, -36.9, -33.5], "PBE0-D3(BJ)": [-46.9, -40.1, -35.5, -32.3], "r²SCAN-D4": [-47.3, -40.4, -35.8, -32.5], "CCSD(T)": [-52.5, -44.4, -39.2, -35.4], "range": [5.6, 4.3, 3.7, 3.1]}, "ωB97M-V_log10_chance_per_collision": [-42.1, -34.3, -29.2, -25.5], "ωB97M-V_limited_at_300_°C_by": "a saddle", "ωB97M-V_tunnelling_factor_at_the_highest_saddle": [2.2, 1.6, 1.4, 1.2]}, "run_times": ["search over shapes, conformers and spins, with the learned potential OrbMol-v2, 4 runs (2 to 8 atoms): 10 to 16 s each on 4 vCPUs (AMD EPYC, Intel Xeon).", "ωB97X-D3(BJ) relaxations and vibrations, and single points in four functionals, in PySCF, 2 runs (5 to 8 atoms): 83 to 403 s each on 8 vCPUs (AMD EPYC, Intel Xeon).", "ωB97X-D3(BJ) relaxations and vibrations, and single points in four functionals, in PySCF, 2 runs (2 to 5 atoms): 8 to 66 s each on 4 vCPUs (AMD EPYC).", "search for a reaction's path, with the learned potential OrbMol-v2, 2 runs (10 atoms): 174 to 373 s each on 16 vCPUs (AMD EPYC).", "ωB97X-D3(BJ) saddle search and vibrations, and single points in four functionals, in PySCF (10 atoms): 1,869 s on 8 vCPUs (Intel Xeon).", "CCSD(T) in a triple-zeta basis, and MP2 in that and a quadruple-zeta one, in PySCF (10 atoms): 1,429 s on 16 vCPUs (AMD EPYC).", "CCSD(T) in a triple-zeta basis, and MP2 in that and a quadruple-zeta one, in PySCF, 3 runs (2 to 5 atoms): 4 to 143 s each on 4 vCPUs (AMD EPYC).", "CCSD(T) in a triple-zeta basis, and MP2 in that and a quadruple-zeta one, in PySCF (8 atoms): 663 s on 8 vCPUs (AMD EPYC)."]}